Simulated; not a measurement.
{"property": "how strain changes a point defect's energies", "host": "wurtzite AlN", "formula": "AlN", "defect": "Be on a site of Al paired with Mg on a site of Al", "symbol": "Be_Al–Mg_Al", "method": "Plane-wave PAW DFT, in a supercell of 300 sites with one k-point at Γ, Gaussian smearing of 0.01 eV and no symmetry, at 0 K and without vibrations, dispersion or spin–orbit coupling. Each charge starts from its own lowest site, structure and spin, which a search of many sites, rebonded shapes and random moves had found in r²SCAN and HSE06, without strain and with an older build. HSE06 relaxed the atoms to 0.005 eV/Å without strain, and to 0.01 at each strain of the series. DD-r²SCAN and r²SCAN each moved the atoms again, without strain. Each method has its own lattice and elastic constants, and its cutoff's middle is 510 eV in HSE06, 570 eV in DD-r²SCAN and 570 eV in r²SCAN. DD-r²SCAN is a dielectric-dependent global hybrid on r²SCAN, whose 23.6% of exact exchange is the inverse of r²SCAN's optical permittivity. G₀W₀ gives only the slope of the host's gap, on r²SCAN's orbitals and lattice and among 6×6×2 k-points, and warned that its gap or screening isn't converged. Each relaxed cell was searched for lower electronic states, with an open shell's net spin held. A strained one starts from the unstrained structure and magnetic order, so another form may come lower under strain. Dipoles come from the stress less the perfect supercell's, averaged over the defect's own symmetry. Charged formation energies have Kumagai and Oba's correction, with r²SCAN's static permittivity and its slope in the strain. Their dipoles take the band edge's own slope, in place of the program's estimated offset.", "known_error": "Against measurements, and as a share of their mean size, HSE06 missed the volumes of 12 dopants in Si, Ge, GaAs and diamond by 20% on average, the pressure shifts of 16 levels in Si, Ge, GaAs and InP by 19%, and the traceless dipoles of 6 defects in Si and diamond by 26%, with every clear sign right. Most of those levels' shifts are largely the band's own. No other host was checked, and so no oxide or nitride.", "definitions": "Strain and stress are positive in tension. The conventional cell's a lies along x and its b in the plane of x and y, and tensors are listed as xx, yy, zz, yz, xz and xy. The elastic dipole is minus the formation energy's slope in the strain, with the atoms' chemical potentials fixed. The relaxation volume is that energy's slope in the pressure, where 1 Å³ is 6.24 meV/GPa. It's the crystal's change of volume at a fixed number of sites. An atom's listed neighbours are only its nearest, and may leave out bonds that are over about a tenth longer. A charged defect's values depend on where its electrons go, and have the Fermi level tied to the valence band's top unless they name the conduction band. Where a strain splits either edge, dipoles and slopes take its mean, while the series takes the highest valence state and the lowest conduction one. Under biaxial strain the crystal is a film on the named plane with a free face, and under uniaxial stress a bar along the named direction with free sides, both by linear elasticity. Slopes are for the printed orientation under each equivalent plane or direction. The series takes at each sign the one that lowers the energy most, as if the defect could turn. Each charge is oriented and turned by itself, so the difference of two charges' printed slopes needn't be a level's. The values hold only for the printed form and its copies under the host's symmetry. Any form on an unlike site or along an unlike bond (basal instead of along c, or the reverse) wasn't strained, though it can lie close in energy and have slopes of the other sign.", "notes": ["At the charge -2: In the search this pair lay above its separated parts at every Fermi level, so it isn't bound, and would last only while they can't move.", "By the search it can also take the charge +1, at which it wasn't strained."], "host_crystal": {"space_group": "P6_3mc", "a_b_c_Å": {"HSE06": [3.105, 3.105, 4.968], "DD-r²SCAN": [3.094, 3.094, 4.951], "r²SCAN": [3.107, 3.107, 4.979]}, "volume_per_atom_Å3": {"HSE06": 10.37, "DD-r²SCAN": 10.26, "r²SCAN": 10.41}, "bulk_modulus_GPa": {"HSE06": 212, "DD-r²SCAN": 220, "r²SCAN": 210}, "elastic_constants_in_HSE06_GPa": {"C11": 406, "C12": 140, "C13": 110, "C33": 381, "C44": 123, "C66": 133}, "band_gap_eV": {"HSE06": 5.62, "DD-r²SCAN": 6.79, "r²SCAN": 4.91}, "gap_under_pressure_meV_per_GPa": {"HSE06": 43.7, "DD-r²SCAN": 43.8, "r²SCAN": 42.1, "G₀W₀": 47.5}, "dipole_to_add_per_unit_charge_for_the_conduction_band_in_HSE06_eV": [12.2, 12.2, 4.4, 0.0, 0.0, 0.0]}, "states": [{"charge": 0, "net_spin_μB": 2, "structure_in_HSE06": {"point_group_within_0.04_Å": "1", "in_words": "One Mg has 3 N at 1.99 to 2.02 Å and 1 N at 2.20 Å, and lies on a site of Al, which in the perfect crystal has 4 neighbours at a mean 1.89 Å. One Be has 3 N at 1.68 to 1.70 Å, and lies 0.42 Å from a site of Al, which in the perfect crystal has 4 neighbours at a mean 1.89 Å. The host's other largest moves are N by 0.30 Å. The largest moments, in μB, are 0.66 on N and 0.64 on N.", "nearest_atoms_Å": ["Be -0.82 1.39 -0.20", "Mg 0.82 -1.39 0.20", "N -2.22 0.48 -0.38", "N -0.74 3.06 -0.39", "N 0.73 0.72 -0.44", "N -0.83 -2.30 -0.43", "N 2.49 -2.29 -0.42", "N 0.83 -1.34 2.22", "N -0.72 1.34 2.35"]}, "Bader_charges_and_volumes_in_HSE06": "Mg +1.68 e and 5.1 Å³; Be +1.71 e and 1.7 Å³; the perfect host's Al +2.48 e and 3.7 Å³; the perfect host's N -2.48 e and 17.0 Å³", "elastic_dipole_eV": {"HSE06": [5.4, 2.6, 6.9, -0.2, 0.7, -0.9], "DD-r²SCAN": [5.8, 3.0, 7.4, -0.1, 0.8, -1.0], "r²SCAN": [5.2, 1.9, 5.9, -0.1, 0.6, -0.8]}, "relaxation_volume_Å3": {"HSE06": 3.9, "DD-r²SCAN": 4.0, "r²SCAN": 3.4}, "slopes_of_the_formation_energy": {"meV_per_%_of_biaxial_strain": {"(0 0 1)": {"HSE06": -41, "DD-r²SCAN": -45, "r²SCAN": -38}}, "meV_per_%_of_strain_under_uniaxial_stress": {"[1 0 0]": {"HSE06": -33, "DD-r²SCAN": -34, "r²SCAN": -34}, "[1 1 0]": {"HSE06": 5, "DD-r²SCAN": 4, "r²SCAN": 6}, "[0 1 0]": {"HSE06": -16, "DD-r²SCAN": -18, "r²SCAN": -12}}}}, {"charge": -1, "net_spin_μB": 1, "structure_in_HSE06": {"point_group_within_0.04_Å": "m", "in_words": "One Mg has 3 N at 1.98 to 2.01 Å and 1 N at 2.20 Å, and lies on a site of Al, which in the perfect crystal has 4 neighbours at a mean 1.89 Å. One Be has 4 N at 1.79 to 1.84 Å, and lies on a site of Al, which in the perfect crystal has 4 neighbours at a mean 1.89 Å. The largest moments, in μB, are 0.59 on N and 0.11 on N.", "nearest_atoms_Å": ["Be 0.79 0.46 1.27", "Mg -0.79 -0.46 -1.27", "N 2.23 -0.45 0.70", "N 0.73 2.15 0.70", "N -0.76 -0.44 0.93", "N 0.70 0.41 3.11", "N 0.84 0.49 -1.86", "N -0.83 -2.39 -1.82", "N -2.48 0.47 -1.82"]}, "Bader_charges_and_volumes_in_HSE06": "Mg +1.68 e and 5.0 Å³; Be +1.72 e and 1.7 Å³", "elastic_dipole_eV": {"HSE06": [6.4, 6.2, -7.1, -0.7, -1.2, 0.2], "DD-r²SCAN": [7.0, 6.7, -7.0, -0.6, -1.0, 0.3], "r²SCAN": [6.2, 6.1, -7.8, -0.7, -1.3, 0.1]}, "relaxation_volume_Å3": {"HSE06": 0.9, "DD-r²SCAN": 1.2, "r²SCAN": 0.7}, "relaxation_volume_with_the_Fermi_level_at_the_conduction_band_Å3": {"HSE06": -6.0, "DD-r²SCAN": -5.8, "r²SCAN": -6.0}, "slopes_of_the_formation_energy": {"meV_per_%_of_biaxial_strain": {"(0 0 1)": {"HSE06": -167, "DD-r²SCAN": -176, "r²SCAN": -166}}, "meV_per_%_of_strain_under_uniaxial_stress": {"[1 0 0], [1 1 0]": {"HSE06": -61, "DD-r²SCAN": -65, "r²SCAN": -60}, "[0 1 0]": {"HSE06": -56, "DD-r²SCAN": -58, "r²SCAN": -57}}}}, {"charge": -2, "net_spin_μB": 0, "structure_in_HSE06": {"point_group_within_0.1_Å": "1", "in_words": "One Mg has 4 N at 2.01 to 2.05 Å, and lies on a site of Al, which in the perfect crystal has 4 neighbours at a mean 1.89 Å. One Be has 4 N at 1.74 to 1.88 Å, and lies on a site of Al, which in the perfect crystal has 4 neighbours at a mean 1.89 Å.", "nearest_atoms_Å": ["Mg -0.74 -1.33 -0.01", "Be 0.74 1.33 0.01", "N -0.71 0.59 -0.59", "N 0.79 3.08 -0.56", "N 0.78 1.32 1.86", "N 2.29 0.44 -0.56", "N 0.90 -2.35 -0.62", "N -2.43 -2.33 -0.62", "N -0.77 -1.38 2.04"]}, "Bader_charges_and_volumes_in_HSE06": "Mg +1.68 e and 4.9 Å³; Be +1.72 e and 1.7 Å³", "elastic_dipole_eV": {"HSE06": [9.7, 10.1, -10.8, 0.0, -0.2, -0.1], "DD-r²SCAN": [10.2, 10.7, -10.9, 0.0, -0.2, -0.1], "r²SCAN": [9.5, 10.0, -11.2, 0.0, -0.2, -0.1]}, "relaxation_volume_Å3": {"HSE06": 1.6, "DD-r²SCAN": 1.7, "r²SCAN": 1.4}, "relaxation_volume_with_the_Fermi_level_at_the_conduction_band_Å3": {"HSE06": -12.4, "DD-r²SCAN": -12.3, "r²SCAN": -12.1}, "slopes_of_the_formation_energy": {"meV_per_%_of_biaxial_strain": {"(0 0 1)": {"HSE06": -261, "DD-r²SCAN": -270, "r²SCAN": -257}}, "meV_per_%_of_strain_under_uniaxial_stress": {"[1 0 0]": {"HSE06": -90, "DD-r²SCAN": -93, "r²SCAN": -89}, "[1 1 0]": {"HSE06": -93, "DD-r²SCAN": -97, "r²SCAN": -92}, "[0 1 0]": {"HSE06": -95, "DD-r²SCAN": -98, "r²SCAN": -94}}}}], "levels": [{"transition": "(0/-1)", "notes": ["These charges' lowest forms are different centres, on unlike sites, along unlike axes or with their parts exchanged. So this level and its shifts hold only if the defect can move from one to the other."], "above_the_valence_band_eV": {"HSE06": 0.74, "DD-r²SCAN": 1.29, "r²SCAN": 0.29}, "growth_of_its_distance_from_the_valence_band_meV_per_GPa": {"HSE06": -18, "DD-r²SCAN": -18, "r²SCAN": -17}, "growth_of_its_distance_from_the_conduction_band_meV_per_GPa": {"HSE06": 62, "DD-r²SCAN": 61, "r²SCAN": 59}}, {"transition": "(-1/-2)", "notes": ["These charges' lowest forms are different centres, on unlike sites, along unlike axes or with their parts exchanged. So this level and its shifts hold only if the defect can move from one to the other."], "above_the_valence_band_eV": {"HSE06": 1.65, "DD-r²SCAN": 2.18, "r²SCAN": 1.21}, "growth_of_its_distance_from_the_valence_band_meV_per_GPa": {"HSE06": 4, "DD-r²SCAN": 3, "r²SCAN": 5}, "growth_of_its_distance_from_the_conduction_band_meV_per_GPa": {"HSE06": 40, "DD-r²SCAN": 40, "r²SCAN": 38}}], "agreement_of_the_methods": "Each of the defect's volumes and slopes has 3 methods. Of the 19 that aren't close to zero, they agree on every sign, and their range is a median 6% of the largest size. They agree on the order of the charges' volumes.", "series_in_HSE06": {"hydrostatic_pressure": {"volume_change_%": [-1.5, 0.0, 1.5], "pressure_GPa": [3.27, 0.0, -3.08], "band_gap_eV": [5.761, 5.623, 5.485], "charge_0": {"change_in_formation_energy_meV": [72, 0, -81], "mean_distance_from_Mg_to_its_4_nearest_N_Å": [2.038, 2.052, 2.066], "mean_distance_from_Be_to_its_3_nearest_N_Å": [1.681, 1.689, 1.697]}, "charge_-1": {"change_in_formation_energy_meV": [14, 0, -22], "mean_distance_from_Mg_to_its_4_nearest_N_Å": [2.034, 2.047, 2.061], "mean_distance_from_Be_to_its_4_nearest_N_Å": [1.799, 1.812, 1.825]}, "charge_-2": {"change_in_formation_energy_meV": [25, 0, -34], "mean_distance_from_Mg_to_its_4_nearest_N_Å": [2.021, 2.033, 2.046], "mean_distance_from_Be_to_its_4_nearest_N_Å": [1.813, 1.827, 1.841]}, "(0/-1)_between_different_centres_above_the_valence_band_eV": [0.684, 0.742, 0.801], "(-1/-2)_between_different_centres_above_the_valence_band_eV": [1.657, 1.646, 1.634]}, "biaxial_strain_on_(0 0 1)": {"strain_%": [-2.0, -1.0, 0.0, 1.0, 2.0], "stress_GPa": [-10.51, -5.05, 0.0, 4.65, 8.92], "volume_change_per_unit_strain": 1.42, "band_gap_eV": [6.014, 5.84, 5.623, 5.405, 5.189], "rise_of_the_valence_top_beyond_its_mean_slope_meV": [28, -2, 0, -4, -15], "charge_0": {"change_in_formation_energy_meV": [43, 31, 0, -50, -117], "mean_distance_from_Mg_to_its_4_nearest_N_Å": [2.022, 2.037, 2.052, 2.068, 2.084], "mean_distance_from_Be_to_its_3_nearest_N_Å": [1.659, 1.674, 1.689, 1.705, 1.721]}, "charge_-1": {"change_in_formation_energy_meV": [278, 162, 0, -169, -343], "mean_distance_from_Mg_to_its_4_nearest_N_Å": [2.026, 2.036, 2.047, 2.059, 2.071], "mean_distance_from_Be_to_its_4_nearest_N_Å": [1.786, 1.799, 1.812, 1.827, 1.841]}, "charge_-2": {"change_in_formation_energy_meV": [434, 258, 0, -261, -524], "mean_distance_from_Mg_to_its_4_nearest_N_Å": [2.008, 2.021, 2.033, 2.047, 2.061], "mean_distance_from_Be_to_its_4_nearest_N_Å": [1.803, 1.815, 1.827, 1.84, 1.854]}, "(0/-1)_between_different_centres_above_the_valence_band_eV": [0.977, 0.873, 0.742, 0.623, 0.516], "(-1/-2)_between_different_centres_above_the_valence_band_eV": [1.802, 1.742, 1.646, 1.554, 1.465]}, "uniaxial_stress_along_[1 0 0]_unless_another_is_named": {"strain_%": [-1.0, 0.0, 1.0], "stress_GPa": [-3.53, 0.0, 3.35], "volume_change_per_unit_strain": 0.51, "band_gap_eV": [5.698, 5.623, 5.544], "charge_0": {"direction": ["[1 1 0]", null, "[1 0 0]"], "change_in_formation_energy_meV": [-11, 0, -35], "mean_distance_from_Mg_to_its_4_nearest_N_Å": [2.046, 2.052, 2.056], "mean_distance_from_Be_to_its_3_nearest_N_Å": [1.683, 1.689, 1.696]}, "charge_-1": {"direction": ["[0 1 0]", null, "[1 0 0]"], "change_in_formation_energy_meV": [54, 0, -63], "mean_distance_from_Mg_to_its_4_nearest_N_Å": [2.043, 2.047, 2.051], "mean_distance_from_Be_to_its_4_nearest_N_Å": [1.808, 1.812, 1.818]}, "charge_-2": {"direction": ["[1 0 0]", null, "[0 1 0]"], "change_in_formation_energy_meV": [87, 0, -97], "mean_distance_from_Mg_to_its_4_nearest_N_Å": [2.029, 2.033, 2.038], "mean_distance_from_Be_to_its_4_nearest_N_Å": [1.823, 1.827, 1.833]}, "(0/-1)_between_different_centres_above_the_valence_band_eV": [0.807, 0.742, 0.714], "(-1/-2)_between_different_centres_above_the_valence_band_eV": [1.679, 1.646, 1.611]}}, "run_times": ["HSE06 relaxation and search for lower states of the perfect supercell, in the DFT code (300 atoms): 30 s on one H100.", "HSE06 relaxation and search for lower states, in the DFT code, 3 runs (300 atoms): 35 to 44 s each on one H100.", "HSE06 relaxations and searches for lower states under strain of the perfect supercell, in the DFT code, 5 runs (300 atoms): 50 to 97 s each on one H200.", "HSE06 relaxations and searches for lower states under strain, in the DFT code, 3 runs (300 atoms): 206 to 226 s each on one H100.", "DD-r²SCAN relaxation and search for lower states of the perfect supercell, in the DFT code (300 atoms): 43 s on one H200.", "DD-r²SCAN relaxation and search for lower states, in the DFT code, 3 runs (300 atoms): 48 to 55 s each on one H100.", "r²SCAN relaxation and search for lower states of the perfect supercell, in the DFT code (300 atoms): 66 s on 16 vCPUs (AMD EPYC).", "r²SCAN relaxation and search for lower states, in the DFT code, 3 runs (300 atoms): 137 to 232 s each on 16 vCPUs (Intel Xeon 6975P-C)."]}